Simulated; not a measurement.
{"material": "P3₁21 Se(10-10) on I-4 BPO₄(100)", "family": "junctions of semiconductors and insulators", "design": {"substrate": "BPO4", "film": "Se", "fit": 1}, "method": "One abrupt interface between two stoichiometric slabs in vacuum, at 0 K, with the film strained to the substrate. Indices are on the axes of each space group's standard setting. Each crystal was relaxed beforehand in r²SCAN+rVV10 in VASP. The learned potential PET-MAD ranked its faces and endings, and with D3 chose the arrangement, and but for magnetic metals and some other magnets set the film's thinning and inner displacements and each slab's far face, which DFT holds as they are. r²SCAN+rVV10 in our DFT code (PAW, 480 eV, dipole correction) relaxed up to 6 Å on each side of the interface, and the same atoms of each slab alone, for up to three pairs of endings. The values are those of the pair with the highest work of separation less the cost of its two cuts, which is the potential's less what the bare slabs gain in DFT. Band edges are those of the unstrained bulk crystals in HSE06, plus any spin–orbit shift from r²SCAN in VASP, lined up by the atoms' potentials in each slab's middle, and followed to the interface along any field there.", "check_against_measurements": {"summary": "The valence offsets were compared with published measurements on 103 pairs, whatever face was measured, and the conduction offsets on 40, many of them derived from measured gaps. They were 0.91 and 0.93 eV off (root mean square). Half of the valence offsets were within 0.38 eV, but 19 missed by over 1 eV, and the worst by 3.9 eV. Sorted afterwards, those with a face that is said to be made neutral by a partly filled plane, or with a warning of a field, did no better than predicting no change, and those with a gap of over 6 eV were about 1.2 eV off. The work and the dipole are unchecked. About a fifth of the library was added after this comparison: most of its magnets, ordered alloys and semimetals, every crystal of over 24 atoms, and those with Pr, Nd or a noble gas.", "properties": {"valence offset": {"bar": "missed, with a mean error in a change of 0.92 eV, against a bar of 0.35 and 1.76 for predicting no change", "least_change_taken_as_resolved": "0.95 eV"}, "conduction offset": {"bar": "missed, with a mean error in a change of 0.70 eV, against a bar of 0.35 and 1.42 for predicting no change", "least_change_taken_as_resolved": "0.95 eV"}}}, "known_limit": "Our DFT code often warns that a k-mesh, which is shifted off Γ, lacks the crystal's symmetry. For 107 bulk crystals with that warning, the HSE06 gaps were within 0.1 eV of VASP's. Its effect on the slabs is untested.", "warnings": ["Nothing tests how far the two crystals would react in time, or whether this interface could be grown. Other faces, endings or oxygen contents can give very different values."], "caution": "Some of these results are doubtful; see the notes after them.", "substrate": {"formula": "BPO4", "space_group": "I-4", "lattice_lengths_A": [4.308, 4.308, 6.648], "face": "(100)", "cells_in_the_ending": 1, "outer_planes_before_relaxing": "O, O at 0.5 Å, BP at 1.1 Å, O at 1.7 Å (the cut goes through a plane of O₂, and leaves it partly filled, with O)", "on_the_relaxed_bare_face": "each element's outermost atom lies at a depth of 0.0 Å for O, 1.0 Å for P and 1.5 Å for B", "hse06_gap_eV": 9.64, "r2scan_rvv10_gap_without_spin_orbit_coupling_eV": 8.28, "spin_orbit_coupling_included": false, "bare_ionisation_energy_eV": 11.7, "bare_electron_affinity_eV": 2.06}, "film": {"formula": "Se", "space_group": "P3_121", "lattice_lengths_A": [4.312, 4.312, 5.031], "face": "(10-10)", "cells_in_the_ending": 1, "outer_planes_before_relaxing": "Se, Se at 0.9 Å, Se at 1.7 Å", "note": "The lattice lengths are the unstrained crystal's, and the bare levels the strained film's.", "hse06_gap_eV": 1.57, "r2scan_rvv10_gap_without_spin_orbit_coupling_eV": 1.09, "spin_orbit_coupling_included": true, "bare_ionisation_energy_eV": 5.41, "bare_electron_affinity_eV": 3.84}, "fit": "4 cells of Se(10-10) on 3 of BPO₄(100), with [1-210] along [010], in 85.9 Å² and 234 atoms; the film is strained by −0.1% and −0.9% in the plane and +0.9% along its normal", "values": {"valence_offset_eV": 6.26, "conduction_offset_eV": -1.81, "work_of_separation_J_per_m2": 0.16, "shortest_distance_across_A": 2.9, "interface_dipole_eV": -0.03, "alignment": "straddling (type I), with the lower conduction edge in Se and the higher valence edge in Se"}, "standard_errors": {}, "definitions": {"valence_offset_eV": "The film's valence edge less the substrate's.", "conduction_offset_eV": "The film's conduction edge less the substrate's.", "work_of_separation_J_per_m2": "The energy to part the interface into two relaxed slabs, with the film still strained.", "shortest_distance_across_A": "The shortest distance between an atom of the substrate and one of the film.", "interface_dipole_eV": "How far joining raises the film's levels against the substrate's, from where a common vacuum level puts them."}, "search": ["the learned potential PET-MAD, with D3's dispersion, relaxed 32 placings, and has a work of separation of 0.31 J/m² for this one", "BPO₄ ends, before relaxing and in one cell of its face, in O, O at 0.5 Å, BP at 1.1 Å, O at 1.7 Å (the cut goes through a plane of O₂, and leaves it partly filled, with O)", "Se ends, before relaxing and in one cell of its face, in Se, Se at 0.9 Å, Se at 1.7 Å", "Se is chiral, and the search may have laid it in either hand"], "other_endings": [], "bonding": "shortest distance across 2.90 Å (Se–O, the film's atom first); contacts within 1.17 times their covalent radii and 0.7 Å of both atoms' shortest: none", "structure": {"cell_A": [[4.308, 0.0, 0.0], [0.0, 19.945, 0.0], [0.0, 0.0, 56.0]], "symbols": "O O B P O O O O B P O O O O B P O O O O B P O O O O B P O O O O B P O O O O B P O O O O B P O O O O B P O O O O B P O O O O B P O O O O B P O O O O B P O O O O B P O O O O B P O O O O B P O O O O B P O O O O B P O O O O B P O O O O B P O O O O B P O O O O B P O O O O B P O O O O B P O O O O B P O O O O B P O O O O B P O O Se Se Se Se Se Se Se Se Se Se Se Se Se Se Se Se Se Se Se Se Se Se Se Se Se Se Se Se Se Se Se Se Se Se Se Se Se Se Se Se Se Se Se Se Se Se Se Se Se Se Se Se Se Se Se Se Se Se Se Se Se Se Se Se Se Se Se Se Se Se Se Se", "substrate_atoms": 162, "positions_from_the_learned_potential_A": [[2.77, 2.58, 6.69], [0.93, 0.88, 7.3], [0.09, 0.28, 8.19], [2.16, 1.77, 7.73], [3.11, 0.65, 8.39], [0.59, 5.86, 8.92], [1.56, 2.47, 8.99], [3.19, 4.14, 9.41], [2.15, 3.3, 10.0], [4.29, 4.97, 10.04], [1.11, 4.14, 10.63], [2.77, 2.51, 11.07], [3.69, 5.83, 11.16], [1.04, 0.82, 11.57], [4.31, 0.0, 12.2], [2.15, 1.67, 12.19], [3.27, 0.82, 12.82], [0.62, 5.83, 13.24], [1.53, 2.51, 13.31], [3.2, 4.14, 13.73], [2.15, 3.32, 14.35], [0.0, 4.99, 14.35], [1.11, 4.14, 14.97], [2.77, 2.51, 15.39], [3.69, 5.83, 15.47], [1.04, 0.82, 15.89], [0.0, 0.0, 16.51], [2.15, 1.66, 16.51], [3.27, 0.82, 17.13], [0.62, 5.83, 17.55], [1.53, 2.51, 17.62], [3.2, 4.14, 18.04], [2.15, 3.32, 18.66], [0.0, 4.99, 18.66], [1.11, 4.14, 19.28], [2.77, 2.51, 19.7], [3.69, 5.83, 19.77], [1.04, 0.82, 20.2], [4.31, 0.0, 20.8], [2.16, 1.66, 20.81], [3.27, 0.81, 21.44], [0.62, 5.83, 21.86], [1.53, 2.5, 21.94], [3.19, 4.13, 22.37], [2.14, 3.3, 22.99], [0.01, 4.96, 22.95], [1.11, 4.14, 23.6], [2.74, 2.49, 24.03], [3.7, 5.83, 24.09], [1.15, 0.66, 24.57], [4.18, 0.25, 24.79], [2.11, 1.75, 25.25], [3.33, 0.85, 25.68], [1.51, 2.51, 26.33], [2.77, 9.22, 6.69], [0.93, 7.53, 7.3], [0.09, 6.93, 8.19], [2.16, 8.42, 7.73], [3.11, 7.3, 8.39], [0.59, 12.5, 8.92], [1.56, 9.12, 8.99], [3.19, 10.79, 9.41], [2.15, 9.95, 10.0], [4.29, 11.62, 10.04], [1.11, 10.79, 10.63], [2.77, 9.15, 11.07], [3.69, 12.48, 11.16], [1.04, 7.46, 11.57], [4.31, 6.65, 12.2], [2.15, 8.31, 12.19], [3.27, 7.47, 12.82], [0.62, 12.48, 13.24], [1.53, 9.15, 13.31], [3.2, 10.79, 13.73], [2.15, 9.97, 14.35], [0.0, 11.63, 14.35], [1.11, 10.79, 14.97], [2.77, 9.15, 15.39], [3.69, 12.48, 15.47], [1.04, 7.47, 15.89], [0.0, 6.65, 16.51], [2.15, 8.31, 16.51], [3.27, 7.47, 17.13], [0.62, 12.48, 17.55], [1.53, 9.15, 17.62], [3.2, 10.79, 18.04], [2.15, 9.97, 18.66], [0.0, 11.63, 18.66], [1.11, 10.79, 19.28], [2.77, 9.15, 19.7], [3.69, 12.48, 19.77], [1.04, 7.47, 20.2], [4.3, 6.65, 20.8], [2.16, 8.31, 20.82], [3.27, 7.46, 21.44], [0.63, 12.47, 21.86], [1.54, 9.15, 21.95], [3.2, 10.78, 22.4], [2.16, 9.94, 23.01], [0.03, 11.61, 22.96], [1.13, 10.79, 23.62], [2.75, 9.12, 24.05], [3.74, 12.49, 24.11], [1.17, 7.29, 24.6], [4.2, 6.89, 24.81], [2.13, 8.39, 25.27], [3.36, 7.5, 25.71], [1.52, 9.14, 26.36], [2.77, 15.87, 6.69], [0.93, 14.18, 7.3], [0.09, 13.57, 8.19], [2.16, 15.07, 7.73], [3.11, 13.94, 8.39], [0.59, 19.15, 8.92], [1.56, 15.77, 8.99], [3.19, 17.44, 9.41], [2.15, 16.6, 10.0], [4.29, 18.27, 10.04], [1.11, 17.44, 10.63], [2.77, 15.8, 11.07], [3.69, 19.13, 11.16], [1.04, 14.11, 11.57], [4.31, 13.3, 12.2], [2.15, 14.96, 12.19], [3.27, 14.12, 12.82], [0.62, 19.13, 13.24], [1.53, 15.8, 13.31], [3.2, 17.44, 13.73], [2.15, 16.62, 14.35], [0.0, 18.28, 14.35], [1.11, 17.44, 14.97], [2.77, 15.8, 15.39], [3.69, 19.13, 15.47], [1.04, 14.12, 15.89], [0.0, 13.3, 16.51], [2.15, 14.96, 16.51], [3.27, 14.12, 17.13], [0.62, 19.13, 17.55], [1.53, 15.8, 17.62], [3.2, 17.44, 18.04], [2.15, 16.62, 18.66], [0.0, 18.28, 18.66], [1.11, 17.44, 19.28], [2.77, 15.8, 19.7], [3.69, 19.13, 19.77], [1.04, 14.12, 20.2], [4.31, 13.3, 20.8], [2.16, 14.96, 20.81], [3.27, 14.11, 21.44], [0.63, 19.13, 21.86], [1.53, 15.8, 21.94], [3.21, 17.42, 22.36], [2.17, 16.59, 22.98], [0.03, 18.25, 22.94], [1.14, 17.43, 23.6], [2.79, 15.76, 23.99], [3.71, 19.11, 24.09], [1.24, 13.92, 24.61], [4.27, 13.55, 24.82], [2.2, 15.05, 25.24], [3.44, 14.18, 25.7], [1.61, 15.86, 26.29], [2.56, 9.54, 49.31], [1.14, 7.85, 48.52], [2.57, 6.2, 47.6], [0.43, 9.44, 45.4], [3.3, 7.76, 44.55], [0.47, 6.1, 43.69], [2.62, 9.43, 41.63], [1.15, 7.76, 40.78], [2.62, 6.1, 39.92], [0.47, 9.43, 37.87], [3.3, 7.76, 37.01], [0.47, 6.1, 36.15], [2.62, 9.43, 34.1], [1.18, 7.77, 33.18], [2.63, 6.08, 32.37], [0.44, 9.42, 29.91], [3.35, 7.66, 29.19], [0.48, 5.98, 28.39], [2.56, 4.56, 49.31], [1.14, 2.86, 48.52], [2.57, 1.22, 47.6], [0.43, 4.45, 45.4], [3.3, 2.77, 44.55], [0.47, 1.11, 43.69], [2.62, 4.44, 41.63], [1.15, 2.77, 40.78], [2.62, 1.11, 39.92], [0.47, 4.44, 37.87], [3.3, 2.77, 37.01], [0.47, 1.11, 36.15], [2.62, 4.44, 34.1], [1.13, 2.79, 33.25], [2.56, 1.1, 32.38], [0.52, 4.36, 30.12], [3.4, 2.67, 29.25], [0.52, 0.9, 28.69], [2.56, 19.52, 49.31], [1.14, 17.82, 48.52], [2.57, 16.17, 47.6], [0.43, 19.41, 45.4], [3.3, 17.73, 44.55], [0.47, 16.07, 43.69], [2.62, 19.4, 41.63], [1.15, 17.73, 40.78], [2.62, 16.07, 39.92], [0.47, 19.4, 37.87], [3.3, 17.73, 37.01], [0.47, 16.07, 36.15], [2.62, 19.4, 34.1], [1.14, 17.72, 33.31], [2.54, 16.05, 32.37], [0.21, 19.28, 30.42], [2.99, 17.66, 29.48], [0.1, 15.99, 28.67], [2.56, 14.53, 49.31], [1.14, 12.84, 48.52], [2.57, 11.19, 47.6], [0.43, 14.42, 45.4], [3.3, 12.74, 44.55], [0.47, 11.09, 43.69], [2.62, 14.41, 41.63], [1.15, 12.74, 40.78], [2.62, 11.09, 39.92], [0.47, 14.41, 37.87], [3.3, 12.74, 37.01], [0.47, 11.09, 36.15], [2.62, 14.41, 34.1], [1.17, 12.73, 33.26], [2.61, 11.07, 32.39], [0.13, 14.27, 30.27], [3.01, 12.64, 29.22], [0.1, 11.05, 28.22]], "relaxed_positions_A": [[2.77, 2.58, 6.69], [0.93, 0.88, 7.3], [0.09, 0.28, 8.19], [2.16, 1.77, 7.73], [3.11, 0.65, 8.39], [0.59, 5.86, 8.92], [1.56, 2.47, 8.99], [3.19, 4.14, 9.41], [2.15, 3.3, 10.0], [4.29, 4.97, 10.04], [1.11, 4.14, 10.63], [2.77, 2.51, 11.07], [3.69, 5.83, 11.16], [1.04, 0.82, 11.57], [4.31, 0.0, 12.2], [2.15, 1.67, 12.19], [3.27, 0.82, 12.82], [0.62, 5.83, 13.24], [1.53, 2.51, 13.31], [3.2, 4.14, 13.73], [2.15, 3.32, 14.35], [0.0, 4.99, 14.35], [1.11, 4.14, 14.97], [2.77, 2.51, 15.39], [3.69, 5.83, 15.47], [1.04, 0.82, 15.89], [0.0, 0.0, 16.51], [2.15, 1.66, 16.51], [3.27, 0.82, 17.13], [0.62, 5.83, 17.55], [1.53, 2.51, 17.62], [3.2, 4.14, 18.04], [2.15, 3.32, 18.66], [0.0, 4.99, 18.66], [1.11, 4.14, 19.28], [2.77, 2.51, 19.7], [3.69, 5.83, 19.77], [1.04, 0.82, 20.2], [4.31, 0.0, 20.81], [2.15, 1.67, 20.82], [3.27, 0.82, 21.44], [0.62, 5.84, 21.86], [1.52, 2.51, 21.93], [3.19, 4.15, 22.37], [2.15, 3.3, 23.0], [0.02, 4.97, 22.97], [1.12, 4.14, 23.6], [2.75, 2.46, 23.99], [3.72, 5.84, 24.1], [1.19, 0.64, 24.6], [4.22, 0.26, 24.83], [2.14, 1.77, 25.25], [3.37, 0.89, 25.69], [1.51, 2.59, 26.27], [2.77, 9.22, 6.69], [0.93, 7.53, 7.3], [0.09, 6.93, 8.19], [2.16, 8.42, 7.73], [3.11, 7.3, 8.39], [0.59, 12.5, 8.92], [1.56, 9.12, 8.99], [3.19, 10.79, 9.41], [2.15, 9.95, 10.0], [4.29, 11.62, 10.04], [1.11, 10.79, 10.63], [2.77, 9.15, 11.07], [3.69, 12.48, 11.16], [1.04, 7.46, 11.57], [4.31, 6.65, 12.2], [2.15, 8.31, 12.19], [3.27, 7.47, 12.82], [0.62, 12.48, 13.24], [1.53, 9.15, 13.31], [3.2, 10.79, 13.73], [2.15, 9.97, 14.35], [0.0, 11.63, 14.35], [1.11, 10.79, 14.97], [2.77, 9.15, 15.39], [3.69, 12.48, 15.47], [1.04, 7.47, 15.89], [0.0, 6.65, 16.51], [2.15, 8.31, 16.51], [3.27, 7.47, 17.13], [0.62, 12.48, 17.55], [1.53, 9.15, 17.62], [3.2, 10.79, 18.04], [2.15, 9.97, 18.66], [0.0, 11.63, 18.66], [1.11, 10.79, 19.28], [2.77, 9.15, 19.7], [3.69, 12.48, 19.77], [1.04, 7.47, 20.2], [4.31, 6.65, 20.81], [2.15, 8.32, 20.82], [3.27, 7.47, 21.44], [0.63, 12.48, 21.86], [1.53, 9.16, 21.94], [3.2, 10.79, 22.4], [2.16, 9.94, 23.02], [0.03, 11.62, 22.98], [1.13, 10.79, 23.62], [2.75, 9.1, 24.02], [3.75, 12.51, 24.11], [1.22, 7.25, 24.62], [4.24, 6.9, 24.85], [2.16, 8.39, 25.28], [3.41, 7.54, 25.71], [1.52, 9.18, 26.31], [2.77, 15.87, 6.69], [0.93, 14.18, 7.3], [0.09, 13.57, 8.19], [2.16, 15.07, 7.73], [3.11, 13.94, 8.39], [0.59, 19.15, 8.92], [1.56, 15.77, 8.99], [3.19, 17.44, 9.41], [2.15, 16.6, 10.0], [4.29, 18.27, 10.04], [1.11, 17.44, 10.63], [2.77, 15.8, 11.07], [3.69, 19.13, 11.16], [1.04, 14.11, 11.57], [4.31, 13.3, 12.2], [2.15, 14.96, 12.19], [3.27, 14.12, 12.82], [0.62, 19.13, 13.24], [1.53, 15.8, 13.31], [3.2, 17.44, 13.73], [2.15, 16.62, 14.35], [0.0, 18.28, 14.35], [1.11, 17.44, 14.97], [2.77, 15.8, 15.39], [3.69, 19.13, 15.47], [1.04, 14.12, 15.89], [0.0, 13.3, 16.51], [2.15, 14.96, 16.51], [3.27, 14.12, 17.13], [0.62, 19.13, 17.55], [1.53, 15.8, 17.62], [3.2, 17.44, 18.04], [2.15, 16.62, 18.66], [0.0, 18.28, 18.66], [1.11, 17.44, 19.28], [2.77, 15.8, 19.7], [3.69, 19.13, 19.77], [1.04, 14.12, 20.2], [4.31, 13.3, 20.81], [2.15, 14.96, 20.82], [3.27, 14.11, 21.44], [0.63, 19.14, 21.86], [1.53, 15.81, 21.92], [3.21, 17.45, 22.36], [2.17, 16.6, 22.99], [0.03, 18.27, 22.97], [1.14, 17.44, 23.6], [2.8, 15.75, 23.95], [3.72, 19.13, 24.11], [1.27, 13.9, 24.62], [4.29, 13.57, 24.84], [2.21, 15.06, 25.24], [3.46, 14.22, 25.7], [1.59, 15.91, 26.23], [2.46, 9.52, 49.27], [1.04, 7.83, 48.48], [2.47, 6.18, 47.56], [0.33, 9.42, 45.36], [3.2, 7.74, 44.52], [0.37, 6.08, 43.66], [2.52, 9.4, 41.6], [1.05, 7.74, 40.75], [2.52, 6.08, 39.89], [0.37, 9.4, 37.83], [3.2, 7.74, 36.98], [0.37, 6.08, 36.12], [2.52, 9.4, 34.06], [1.07, 7.74, 33.15], [2.55, 6.07, 32.35], [0.4, 9.43, 30.03], [3.3, 7.69, 29.26], [0.45, 6.01, 28.43], [2.46, 4.54, 49.27], [1.04, 2.84, 48.48], [2.47, 1.19, 47.56], [0.33, 4.43, 45.36], [3.2, 2.75, 44.52], [0.37, 1.09, 43.66], [2.52, 4.42, 41.6], [1.05, 2.75, 40.75], [2.52, 1.09, 39.89], [0.37, 4.42, 37.83], [3.2, 2.75, 36.98], [0.37, 1.09, 36.12], [2.52, 4.42, 34.06], [1.03, 2.77, 33.19], [2.49, 1.1, 32.34], [0.5, 4.39, 30.18], [3.36, 2.7, 29.35], [0.51, 0.93, 28.73], [2.46, 19.5, 49.27], [1.04, 17.8, 48.48], [2.47, 16.15, 47.56], [0.33, 19.39, 45.36], [3.2, 17.71, 44.52], [0.37, 16.05, 43.66], [2.52, 19.38, 41.6], [1.05, 17.71, 40.75], [2.52, 16.05, 39.89], [0.37, 19.38, 37.83], [3.2, 17.71, 36.98], [0.37, 16.05, 36.12], [2.52, 19.38, 34.06], [1.02, 17.71, 33.27], [2.46, 16.04, 32.34], [0.27, 19.3, 30.47], [3.05, 17.71, 29.55], [0.16, 16.0, 28.74], [2.46, 14.51, 49.27], [1.04, 12.82, 48.48], [2.47, 11.17, 47.56], [0.33, 14.4, 45.36], [3.2, 12.72, 44.52], [0.37, 11.06, 43.66], [2.52, 14.39, 41.6], [1.05, 12.72, 40.75], [2.52, 11.06, 39.89], [0.37, 14.39, 37.83], [3.2, 12.72, 36.98], [0.37, 11.06, 36.12], [2.52, 14.39, 34.06], [1.05, 12.71, 33.23], [2.52, 11.05, 32.35], [0.16, 14.29, 30.36], [3.01, 12.68, 29.34], [0.12, 11.09, 28.35]], "largest_force_eV_per_A": 0.014}, "notes_on_the_results": {"warnings": ["BPO₄'s bare levels, and so the dipole, are those of its partly filled plane, and may be far from a real surface's. So may the line-up, where the crystals hardly bond."]}, "run_times": ["structure search with the learned potential PET-MAD and D3 (234 atoms): 722 s on 16 vCPUs (Intel Xeon).", "r²SCAN+rVV10 potentials and edges of a bulk crystal in our DFT code, 2 runs (3 to 6 atoms): 7 to 14 s each on 16 vCPUs (AMD EPYC, Intel Xeon).", "HSE06 band edges of a bulk crystal in our DFT code, 2 runs (3 to 6 atoms): 7 to 12 s each on 16 vCPUs (AMD EPYC).", "r²SCAN+rVV10 relaxation of a slab in our DFT code, 3 runs (72 to 234 atoms): 173 to 1,807 s each on 16 vCPUs (AMD EPYC, Intel Xeon).", "r²SCAN+rVV10 single point of a slab in our DFT code, 3 runs (72 to 234 atoms): 135 to 440 s each on 16 vCPUs (Intel Xeon)."]}